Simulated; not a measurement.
{"property": "ideal tensile strength", "host": "Ru", "host_structure": "hcp", "load": "tension along [0 0 0 1]", "guest": "Rh on 1 of 16 Ru sites", "cell": "Ru15Rh", "series": ["The ideal strength of hcp Ru in tension along [0 0 0 1], with a guest on 1 of 16 Ru sites", "The ideal strength of hcp Ru in tension along [0 0 0 1], by its share of Rh on Ru sites"], "definition": "The crystal is stretched along [0 0 0 1], which is z, with its atoms and the other five stresses relaxed. The x axis is along [2 -1 -1 0]. The guests form an ordered, neutral superlattice, whether or not so much would dissolve. Its planes of guests can set the peak, so a random solution's strength may be quite different. The ideal strength is the first peak of the true stress against the engineering strain, along a path that keeps the cell's periodicity and the symmetry that the load leaves. It is an upper bound for a crystal with no defects, and real ones usually fail far below it.", "method": "r²SCAN, PBEsol and RPBE each relaxed the crystal and followed its own path, in VASP 6.6.1 (a patched build), in a cell of 16 atoms with 486 k-points and Methfessel–Paxton smearing of 0.2 eV. All values are from plane waves to 600 eV and the PAW datasets Ru_sv_GW and Rh_sv_GW. Stresses were corrected for the basis's Pulay stress. An optimiser of ours relaxed whatever the load's symmetry leaves free, until what was left should change the stress by about 1% or 0.02 GPa, though a point, even the peak, can be some 6% high where the crystal is about to give way. The highest point was then nudged, within that symmetry, and relaxed again more tightly. A fall of under 2% or 0.12 GPa isn't counted as a peak. The peak is the highest calculated point, so its strain can be off by half a step, and its stress can be about 2% low. The runs had no spin, and at the highest stress a start from parallel moments found no lower state. With no load, the cell was also relaxed from a shake, which found nothing over 0.015 eV lower. The pure host that it's compared with was followed in the same supercell, with only the symmetry of the guest's site, so that it too can give way by a soft phonon that those allow. The pure host's path, on its own usual k-mesh, was tested near its highest stress, and further back if it was unstable there. The test took the phonons by finite displacements (Phonopy), at the 18 wavevectors of a supercell of 36 atoms with 216 k-points, and long waves in every direction from the elastic constants under that stress. It misses instabilities at other wavevectors, and any that has healed by that strain. Wavevectors are in the conventional cell's reciprocal vectors. There is no spin–orbit coupling, zero-point motion or temperature.", "known_errors": "Values of this sort haven't been checked against measurements. In a sample of cases, a finer k-mesh with less smearing moved most peaks by under 1%, but several metals' by up to 7%. Where a curve pauses, the mesh can also decide whether that pause counts as the first peak, and so change the value severalfold. Single points in a second code, our DFT code, on the same structures gave most peak stresses within 2%, and all over 1 GPa within 6%. A metal's first slope is less certain than its peak. In tests of a metal with a guest, the finer mesh moved changes from the pure host of under 20% by up to 2 percentage points, so a smaller change means little.", "peak_stress_GPa": {"r2SCAN": 40.7, "PBEsol": 43.6, "RPBE": 36.1}, "strain_at_the_peak_percent": {"r2SCAN": 10.0, "PBEsol": 11.2, "RPBE": 11.1}, "how_the_path_ends": {"r2SCAN, PBEsol and RPBE": "The stress passes through a smooth peak."}, "earlier_instability": "Whether a distortion that the path forbids sets in earlier wasn't tested. In r²SCAN, in the pure host, the path becomes unstable at about 7.2% strain and 34.7 GPa, which is 65% of its highest stress of 53.2 in its own cell, by a soft phonon at q = (0, 0.333, 0). So the guest's cell may not reach its peak either.", "pure_host_peak_stress_on_the_same_k_points_GPa": {"r2SCAN": 45.5, "PBEsol": 47.7, "RPBE": 39.8}, "change_from_the_pure_host_percent": {"r2SCAN": -10.4}, "agreement_on_the_change": "The methods agree on the sign. They span 1.9 percentage points, or 20% of their mean size.", "unstrained_crystal": {"space_group": "P-6m2 (187)", "conventional_cell_to_which_the_indices_refer_as_a_mean_over_the_supercell": {"r2SCAN": {"a_ang": 2.704, "c_ang": 4.264, "gamma": 120.0}, "PBEsol": {"a_ang": 2.691, "c_ang": 4.25, "gamma": 120.0}, "RPBE": {"a_ang": 2.735, "c_ang": 4.315, "gamma": 120.0}}, "volume_that_the_guest_adds_good_to_about_1_r2SCAN_ang3": 0.1, "structure_r2SCAN": {"cell_ang": [[5.407, 0.0, 0.0], [-2.704, 4.683, 0.0], [0.0, 0.0, 8.529]], "atoms_ang": ["Ru 1.353 0.780 3.212", "Ru 0.000 1.561 5.331", "Ru 1.353 0.780 7.449", "Ru -1.347 3.905 1.066", "Ru 0.000 3.123 3.212", "Ru -1.350 3.903 5.331", "Ru 0.000 3.123 7.449", "Ru 2.704 1.555 1.066", "Ru 4.054 0.780 3.212", "Ru 2.704 1.559 5.331", "Ru 4.054 0.780 7.449", "Ru 1.347 3.905 1.066", "Ru 2.704 3.122 3.198", "Ru 1.350 3.903 5.331", "Ru 2.704 3.122 7.463", "Rh 0.000 1.561 1.066"]}}, "path_r2SCAN": {"columns": ["strain_percent", "stress_GPa", "energy_meV_per_atom", "volume_change_percent", "strain_along_x_percent", "strain_along_y_percent", "the_Ru–Ru_bond_that_stretches_most_ang"], "rows": ["0.0 | 0.02 | 0.0 | 0.0 | 0.0 | 0.0 | 2.644", "1.0 | 5.69 | 2.3 | 0.5 | -0.2 | -0.2 | 2.658", "2.5 | 13.7 | 14.4 | 1.4 | -0.5 | -0.5 | 2.68", "5.0 | 25.7 | 55.3 | 3.0 | -1.0 | -1.0 | 2.716", "7.5 | 35.7 | 118.6 | 4.7 | -1.3 | -1.3 | 2.756", "8.8 | 39.5 | 157.0 | 5.5 | -1.5 | -1.5 | 2.798", "10.0 | 40.7 | 198.0 | 6.2 | -1.8 | -1.8 | 2.893", "10.9 | 40.7 | 228.4 | 6.7 | -1.9 | -1.9 | 2.952", "12.5 | 40.4 | 279.9 | 7.6 | -2.2 | -2.2 | 3.03", "15.0 | 39.4 | 359.1 | 8.9 | -2.7 | -2.7 | 3.129"]}, "path_PBEsol_strain_percent_and_stress_GPa": "0.0 0.01; 1.0 5.86; 2.5 14.1; 5.0 26.5; 7.5 36.8; 8.8 40.8; 10.0 43.1; 11.2 43.6; 12.5 42.9; 15.0 42.2", "path_RPBE_strain_percent_and_stress_GPa": "0.0 0.0; 1.0 5.06; 2.5 12.1; 5.0 22.7; 7.5 31.6; 8.8 34.6; 10.0 36.0; 11.1 36.1; 12.5 35.8; 15.0 35.0", "at_the_highest_stress_r2SCAN": {"space_group": "P-6m2 (187)", "stresses_xx_yy_zz_yz_xz_xy_GPa_tension_positive": [-0.07, -0.07, 40.7, 0.0, 0.0, 0.0], "bonds_in_the_cell_with_their_lengths_unstrained_and_here_ang": ["6 Ru–Ru: 2.64 to 2.89", "6 Ru–Rh: 2.65 to 2.87", "12 Ru–Ru: 2.65 to 2.86", "18 Ru–Ru: 2.63 to 2.74", "6 Ru–Ru: 2.65 to 2.72", "3 Ru–Ru: 2.70 to 2.68", "3 Ru–Ru: 2.71 to 2.68", "2 more sets", "6 Ru–Ru: 2.71 to 2.66", "3 Ru–Ru: 2.69 to 2.63", "3 Ru–Ru: 2.71 to 2.64"], "structure": {"cell_ang": [[5.312, 0.0, 0.0], [-2.656, 4.601, 0.0], [0.0, 0.0, 9.382]], "atoms_ang": ["Ru 1.329 0.766 3.597", "Ru 0.000 1.534 5.864", "Ru 1.329 0.766 8.131", "Ru -1.314 3.842 1.173", "Ru 0.000 3.068 3.597", "Ru -1.338 3.828 5.864", "Ru 0.000 3.068 8.131", "Ru 2.656 1.518 1.173", "Ru 3.984 0.766 3.597", "Ru 2.656 1.545 5.864", "Ru 3.984 0.766 8.131", "Ru 1.314 3.842 1.173", "Ru 2.656 3.067 3.404", "Ru 1.338 3.828 5.864", "Ru 2.656 3.067 8.324", "Rh 0.000 1.534 1.173"]}}, "run_times": ["r²SCAN relaxation of the crystal, in VASP, 2 runs (2 atoms): 38 to 491 s each on 16 vCPUs (AMD EPYC).", "r²SCAN relaxations of the crystal with its guest, in VASP (16 atoms): 2,499 s on 32 vCPUs (AMD EPYC).", "r²SCAN relaxations along the path, in VASP, 12 runs (16 atoms): 1,295 to 2,532 s each on 32 vCPUs (AMD EPYC, Intel Xeon).", "r²SCAN relaxations along the path, in VASP (2 atoms): 994 s on 16 vCPUs (AMD EPYC).", "r²SCAN phonons and stiffness of the unstrained crystal, in VASP (36 atoms): 9,406 s on 32 vCPUs (AMD EPYC).", "r²SCAN phonons and stiffness of the strained crystal, in VASP, 4 runs (36 atoms): 5,567 to 13,178 s each on 32 vCPUs (AMD EPYC, Intel Xeon).", "r²SCAN relaxation of the crystal, in VASP (16 atoms): 401 s on 32 vCPUs (Intel Xeon).", "r²SCAN single point at the peak, and a trial of moments, in VASP (16 atoms): 1,551 s on 32 vCPUs (AMD EPYC).", "PBEsol relaxation of the crystal, in VASP, 2 runs (16 atoms): 425 to 608 s each on 32 vCPUs (AMD EPYC).", "PBEsol relaxations along the path, in VASP, 8 runs (16 atoms): 1,251 to 1,741 s each on 32 vCPUs (AMD EPYC, Intel Xeon).", "RPBE relaxation of the crystal, in VASP, 2 runs (16 atoms): 313 to 416 s each on 32 vCPUs (AMD EPYC, Intel Xeon).", "RPBE relaxations along the path, in VASP, 9 runs (16 atoms): 761 to 1,984 s each on 32 vCPUs (AMD EPYC, Intel Xeon)."]}